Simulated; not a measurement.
{"property": "nucleation of a metal on a surface: a small cluster, flat against heaped", "metal": "Ir", "atoms": 5, "substrate": "bare WC(0001), ending in W", "series": ["Ir clusters on bare WC(0001), ending in W, by the number of atoms", "Clusters of 5 atoms on bare WC(0001), ending in W, by the metal", "Clusters of 5 Ir atoms, by the substrate"], "slab": "The slab was cut from the bulk crystal, with 7 atomic layers, and W outermost on both sides. The lowest 3 are held at the bulk's places. Its cell has 84 atoms.", "method": "Plane-wave PAW DFT, with a dipole correction, a 3×3 k-mesh and 0.15 eV of Gaussian smearing, from which the energies are extrapolated to none. r²SCAN+rVV10 (cutoff 570 eV) chose the structures. RPBE (420 eV) and PBEsol (420 eV) relaxed those again wherever they give a value, with no wider search. All are on r²SCAN+rVV10's lattice. In the DFT code each final energy had a search for lower electronic states with collinear spins, which doesn't try every magnetic order. There is no spin–orbit, zero-point or thermal term, and no vibrations were calculated. The free atom is in each method's lowest state, which needn't be the real atom's.", "search": "The learned potentials PET-MAD-S v1.6.0 and PET-OMat-S v1.0.0 (with D3) and a third one relaxed 506 random, grown and altered starts, and any that split or came within 4.3 Å of its periodic image was dropped. r²SCAN+rVV10 at 450 eV on a 2×2 k-mesh shifted off Γ began to relax 20 of their low structures, and went on with 4, of which 2 had the full settings. A potential also chose some of the relaxations' steps, but every structure here ends on DFT's own forces (at most 0.06 eV/Å, or 0.08 in the other relaxed methods).", "definitions": "A cluster is heaped if an atom sits on top of others, or stands over 1.2 Å above one and clearly further from the slab, so an upright one counts. Any other is called flat, and can be tilted, puckered or even three-dimensional. Either may be a saddle. One under which a bond of the slab has parted counts apart, as reacted. Reactions, alloying and defects weren't searched for. But for their difference, the energies are of the lower of flat and heaped, and a positive binding is a gain.", "known_errors": "This method missed our own marks against measurements. In r²SCAN+rVV10, dimers' binding on metals had a median error of 47% (0.09 eV; always guessing the measured median gives 34%), too strong in 6 of 14, with the right sign in 10 of 11 changes over 0.1 eV. Lone atoms' binding, nearly all on metals, had a median error of 26% (0.53 eV; always guessing the measured median gives 15%), too strong in 21 of 26, with the right sign in 48 of 62 changes over 0.1 eV. Whether the flat cluster of six is the lower gave the observed wetting in 50 of 59 pairs, and wrongly said 'wets' in 9 and 'does not wet' in 0, while guessing that metals alone are wetted gets 50. No nitride, silica or passivated face was among these. A search of twice the effort from another seed, on 25 random pairs of this sort, ended over 0.1 eV lower for 8 of 129 structures and as much higher for 1 (by at most 1.2 eV, or 11% of that one's binding against free atoms). It found 6 forms that the first hadn't, and missed 3. With a denser mesh (and a metal one layer thicker) or a wider sheet, the binding per atom of 12 clusters of four against free atoms moved by at most 0.09 eV (2%). Heaped less flat moved by at most 0.11 eV (10% of its mean size), but for one case whose new search missed the lowest heap, by 2.0 eV.", "doubts": ["Some of these results are doubtful; see the notes after them."], "energies_eV": {"heaped less flat, for the whole cluster (positive if flat is lower)": {"r²SCAN+rVV10": 2.94, "RPBE": 2.63, "PBEsol": 2.74}, "binding per atom, against lone adatoms": {"r²SCAN+rVV10": 0.29, "RPBE": 0.19, "PBEsol": 0.27}, "binding of the last atom, against a lone adatom": {"r²SCAN+rVV10": 0.41, "RPBE": 0.27, "PBEsol": 0.37}, "energy per atom over the bulk metal": {"r²SCAN+rVV10": -0.05, "RPBE": -0.26, "PBEsol": -0.01}, "binding per atom, against free atoms": {"r²SCAN+rVV10": 7.63, "RPBE": 6.79, "PBEsol": 8.38}, "binding against two clusters, of 3 and 2 atoms": {"r²SCAN+rVV10": 0.78, "RPBE": 0.62, "PBEsol": 0.7}}, "agreement_on_the_sign": {"heaped less flat, for the whole cluster (positive if flat is lower)": "all 3 methods agree", "binding per atom, against lone adatoms": "all 3 methods agree"}, "structures_in_r²SCAN+rVV10": {"surface_cell_ang": [[10.07, 0.0], [-5.04, 8.72]], "flat": {"shape": "a line", "raised_atoms": 0, "distances_between_neighbours_ang": [2.82, 2.82, 2.85, 2.85], "each_atom's_nearest_in_the_slab_ang": ["W 2.46, W 2.50, W 2.61", "W 2.48, W 2.54, W 2.58", "W 2.43, W 2.58, W 2.58", "W 2.48, W 2.54, W 2.58", "W 2.46, W 2.50, W 2.61"], "heights_over_the_clean_slab's_highest_atom_but_H_ang": [1.88, 1.9, 1.89, 1.9, 1.88], "largest_move_of_a_slab_atom_but_H_ang": 0.08, "bader_charge_e": -3.87, "atoms'_Hirshfeld_moments_muB": [0.0, 0.0, 0.0, 0.0, 0.0], "moment_of_the_cell_muB": 0.0, "work_function_eV": 3.94, "binding_within_the_cluster_lifted_off_and_frozen_eV": 8.74, "binding_of_that_frozen_cluster_to_the_slab_eV": 29.42, "distance_to_its_periodic_image_ang": 5.0, "atoms_from_its_middle_ang": ["Ir 0.00 5.67 -0.01", "Ir 0.02 2.85 0.01", "Ir -0.04 0.00 0.00", "Ir 0.02 -2.85 0.01", "Ir 0.00 -5.67 -0.01"], "nearest_slab_atoms_ang": ["W -1.63 0.00 -1.84", "W -1.59 5.82 -1.87", "W -1.60 -5.82 -1.87", "W -1.62 2.89 -1.85", "W -1.62 -2.89 -1.85", "W 0.98 4.33 -1.88", "W 0.99 -4.33 -1.88", "W 1.00 1.44 -1.86", "W 1.00 -1.44 -1.86", "W 0.94 -7.25 -1.86", "W 0.94 7.26 -1.86", "C 0.11 -5.82 -3.25", "C 0.11 5.81 -3.25", "C 0.11 0.00 -3.25", "C 0.11 2.90 -3.25", "C 0.11 -2.90 -3.25"]}, "heaped": {"shape": "three-dimensional", "raised_atoms": 1, "distances_between_neighbours_ang": [2.52, 2.55, 2.55, 2.61, 2.66, 2.68, 2.75], "each_atom's_nearest_in_the_slab_ang": ["W 2.43, W 2.51, W 2.64", "W 2.50, W 2.56, W 2.67", "W 2.51, W 2.54, W 2.68", "W 2.57, W 2.61, W 2.63", "W 4.32"], "heights_over_the_clean_slab's_highest_atom_but_H_ang": [1.9, 1.96, 1.95, 1.99, 3.99], "largest_move_of_a_slab_atom_but_H_ang": 0.1, "bader_charge_e": -2.74, "atoms'_Hirshfeld_moments_muB": [0.0, 0.4, 0.1, 0.3, 0.5], "moment_of_the_cell_muB": 1.4, "work_function_eV": 4.49, "binding_within_the_cluster_lifted_off_and_frozen_eV": 14.25, "binding_of_that_frozen_cluster_to_the_slab_eV": 20.97, "distance_to_its_periodic_image_ang": 5.4, "atoms_from_its_middle_ang": ["Ir 0.53 3.29 -0.46", "Ir -1.65 -0.85 -0.40", "Ir 0.62 -2.14 -0.41", "Ir 0.62 0.55 -0.37", "Ir -0.12 -0.85 1.63"], "nearest_slab_atoms_ang": ["W -1.02 3.47 -2.32", "W -1.04 0.63 -2.33", "W 1.63 -0.87 -2.32", "W 1.59 2.00 -2.33", "W -1.02 -2.42 -2.32", "W 1.54 4.88 -2.30", "W -3.51 -0.91 -2.31", "W 1.52 -3.79 -2.31", "C 0.69 3.46 -3.71", "C -1.83 -0.90 -3.70", "C 0.71 -2.36 -3.70", "C 0.71 0.57 -3.72"]}}, "lone_adatom": {"binding_against_the_free_atom_eV": {"r²SCAN+rVV10": 7.34, "RPBE": 6.6, "PBEsol": 8.11}, "in_r²SCAN+rVV10": {"each_atom's_nearest_in_the_slab_ang": ["W 2.49, W 2.49, W 2.49"], "heights_over_the_clean_slab's_highest_atom_but_H_ang": [1.85], "largest_move_of_a_slab_atom_but_H_ang": 0.06, "bader_charge_e": -0.84, "atoms'_Hirshfeld_moments_muB": [0.4], "moment_of_the_cell_muB": 1.1, "work_function_eV": 4.61}}, "free_atom's_unpaired_electrons": {"r²SCAN+rVV10": 3.0, "RPBE": 3.0, "PBEsol": 3.0}, "bulk_metal_cohesive_energy_eV": {"r²SCAN+rVV10": 7.58, "RPBE": 6.53, "PBEsol": 8.38}, "clean_slab_in_r²SCAN+rVV10": {"work_function_eV": 5.18}, "other_runs": "Those of the lone adatom, the clean slab and the other references are in this pair's record of two atoms, and each smaller cluster's in its own.", "notes_on_the_results": {"doubts": ["With 4 and 5 Ir a learned potential gave a lower structure that came too near its periodic image, such as an endless chain, so a larger cell may hold a lower and longer shape."]}, "run_times": ["relaxations with a learned potential, and not DFT, 5 runs (89 atoms): 1 to 23 s each on one shared H100.", "search for a cluster's structures on the learned potential PET-MAD-S v1.6.0 (89 atoms): 461 s on 8 vCPUs (AMD EPYC).", "search for a cluster's structures on the learned potential PET-OMat-S v1.0.0 (89 atoms): 293 s on 8 vCPUs (Intel Xeon).", "r²SCAN+rVV10 points of a first look at a cluster, in the DFT code, 9 runs (89 atoms): 148 to 726 s each on 8 vCPUs (AMD EPYC, Intel Xeon).", "r²SCAN+rVV10 points of a first look at a cluster (first steps chosen on PET-MAD-S v1.6.0, corrected to them), in the DFT code, 8 runs (89 atoms): 172 to 487 s each on 8 vCPUs (AMD EPYC, Intel Xeon).", "r²SCAN+rVV10 points of a first look at a cluster (first steps chosen on PET-OMat-S v1.0.0, corrected to them), in the DFT code, 3 runs (89 atoms): 205 to 388 s each on 8 vCPUs (AMD EPYC, Intel Xeon).", "r²SCAN+rVV10 points that relax a cluster, in the DFT code (89 atoms): 173 s on 8 vCPUs (AMD EPYC).", "r²SCAN+rVV10 points that relax a cluster, with the search for lower states, in the DFT code, 2 runs (89 atoms): 764 to 832 s each on 16 vCPUs (AMD EPYC, Intel Xeon).", "RPBE points that relax a cluster, with the search for lower states, in the DFT code, 2 runs (89 atoms): 192 to 290 s each on 16 vCPUs (AMD EPYC).", "PBEsol points that relax a cluster, with the search for lower states, in the DFT code, 2 runs (89 atoms): 157 to 325 s each on 16 vCPUs (AMD EPYC, Intel Xeon).", "r²SCAN+rVV10 single points of a cluster lifted off its slab, with the search for lower states, in the DFT code, 2 runs (5 atoms): 1,802 to 1,819 s each on 8 vCPUs (AMD EPYC)."]}